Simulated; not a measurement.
{"formula": "W2Rh3B5", "space_group": "Imm2", "property": "orbital make-up of the electronic states", "method": {"name": "r²SCAN, with Löwdin's projections of the states", "program": "our DFT code", "known_error": "In our tests on 61 crystals, our DFT code and VASP agreed within 0.05 eV on a centre and 1 point on a share nine times in ten, but another choice of orbitals often changes a share by 10 to 60% of itself, and typically moves a centre by 0.1 eV, or by 0.3 for an early metal's d and 0.7 for a metal's p."}, "notes": ["Our DFT code projects the states on free atoms' orbitals, made orthogonal by Löwdin's method, and our own script averages over energy, so counts and shares are approximate.", "A shell's centre is the mean energy of the middle 80% of its filled states, over all its element's atoms, and its marks are the means around their 10% and 90% points. Its count includes its share of the bonds, so a formally empty shell has one too.", "Energies are from the Fermi level, and states are counted down to −12 eV, or −17 for W 5d and B 2p. A shell may have gaps between its marks, so its centre is a mean and needn't be a level. Weight in a distant band can pull a mark far out, and the centre too.", "Densities of states are of both spins, and are converged to about 5%, except beside narrow peaks and in dips. Those at the Fermi level are averaged over about 0.1 eV, so beside a steep edge they take in its tail.", "The rest of the states lies in shells that aren't named, such as most elements' outer s, or in no orbital, as between the atoms. Most metals' empty p shells aren't projected on, so their neighbours' counts and shares take in part of that weight.", "These states are calculated without spin–orbit coupling, which would split W 5d."], "values": {"filled_shells": {"W 5d": {"electrons_per_atom": 4.8, "centre_eV": -3.7, "lower_mark_eV": -7.7, "upper_mark_eV": -0.9}, "Rh 4d": {"electrons_per_atom": 8.1, "centre_eV": -3.49, "lower_mark_eV": -6.1, "upper_mark_eV": -1.2}, "B 2p": {"electrons_per_atom": 2.4, "centre_eV": -4.93, "lower_mark_eV": -9.5, "upper_mark_eV": -1.6}}, "states_at_the_fermi_level_per_eV_per_atom": 0.36, "mean_states_per_eV_per_atom_in_ranges_from_the_fermi_level": {"−1.5 to 0 eV": 0.41, "−0.3 to 0 eV": 0.35, "0 to 0.3 eV": 0.39, "0 to 1.5 eV": 0.39}, "shares_at_the_fermi_level_percent": {"Rh 4d": 50, "W 5d": 30, "B 2p": 14, "the rest": 6}, "states_at_the_fermi_level_per_eV_per_atom_of_its_element": {"W 5d": 0.53, "Rh 4d": 0.59, "B 2p": 0.1}}, "structure": {"cell": {"a": 2.871, "b": 15.602, "c": 4.697}, "sites": [["W", "4d", 0, 0.3488, 0], ["Rh", "2a", 0, 0, 0.4957], ["Rh", "4d", 0, 0.0933, 0.9948], ["B", "2b", 0, 0.5, 0.3337], ["B", "4d", 0, 0.22, 0.1977], ["B", "4d", 0, 0.2213, 0.7996]], "relaxed_in": "r²SCAN", "starting_structure": "a guess, made by putting other elements into another crystal's structure, and relaxing or resizing it with learned potentials"}, "ground_state": {"method": "r²SCAN", "program": "our DFT code", "energy_above_hull_meV_per_atom": 61, "magnetic_order": "none"}, "notes_on_the_results": {"notes": ["Within 1.5 eV of the Fermi level the density of states, per eV and atom and averaged over about 0.1 eV, is highest (0.62) at −1.45 eV. Within 1.5 eV of the Fermi level it is lowest (0.34) at +0.65 eV."]}, "run_times": {"this_property": ["Our DFT code, r²SCAN single point with density of states (10 atoms, 13×13×13 k-mesh, 23×23×23 k-mesh for the density of states): 95 s on 16 vCPUs (AMD EPYC)."]}}